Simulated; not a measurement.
{"reaction": "MoO2Cl2 + BBr3 → MoO2BrCl + BBr2Cl", "what": "Exchange of ligands in the gas: Cl on Mo changes places with Br on the B of BBr3.", "about": "One reaction of two uncharged molecules in the gas. The first is a precursor for atomic layer or chemical vapour deposition, a fragment of one or the product of its earlier exchanges, and the other a co-reactant, etchant, by-product or radical that it may meet. Such reactions run where doses overlap, and are only analogues of those on a surface. The reaction was listed by rule, so the same pair may react faster in another way, and its molecules may never have been made. Each is taken as a monomer, though some, such as BH3 and many of Al's, dimerise. Formulas show which atoms are joined, and no multiple bonds.", "method": {"program": "PySCF 2.15.1, in Gaussian basis sets with density fitting. Elements beyond Kr have scalar-relativistic core potentials, and lighter ones no relativity.", "search": "The learned potential OrbMol-v2 searched each molecule's shapes, conformers and spins. It sought the path from random guesses with the bonds half made, and by drawing the free molecules together, and followed each saddle down on both sides. Isomers of one complex are taken to interconvert freely.", "structures": "The lowest few forms of each molecule and the lowest path's saddles were relaxed in ωB97X-D3(BJ), in def2-TZVP with def2-SVP on C and H. So were that path's intermediates, and the reactants' complex and the deepest one where the potential binds them by over 34 kJ/mol, in one whole spin. That functional also gave the harmonic vibrations (by finite differences), the dipoles, the Mayer bond orders and the Hirshfeld charges, whose free atoms are spherical, spin-restricted Hartree–Fock ones.", "energies": "Single points on those structures in def2-TZVPD, with no counterpoise correction. ωB97M-V is the main method, and each molecule has the spin that is lowest in it. Open shells are unrestricted, and so is a singlet saddle, pair's complex or molecule with a partly filled d shell, where ωB97X-D3(BJ) finds that lower. Those states were tested for stability only in that functional, from which the others start. The d⁰ molecules of Cr, Ru and Os were tested too, unless a doubt says otherwise, but are taken as open shells only where all four functionals prefer that by 8 kJ/mol or more, since exact exchange favours it. Other singlet molecules are restricted and untested. r²SCAN has no exact exchange, and usually puts barriers too low. Spin–orbit coupling is left out, but for the levels of free O, OH and halogen atoms, which are from separate first-order PBE0 runs in our DFT code.", "CCSD(T)": "On restricted Hartree–Fock orbitals with a frozen core, in def2-TZVPP, plus MP2's change on going to def2-QZVPP. It isn't extrapolated to a complete basis. Transition metals' outer s and p shells, and the d shells of Ga to Br and In to I, are correlated in these valence bases with no counterpoise correction, which overbinds their saddles and complexes (by up to 26 kJ/mol, or 39%, in a few tests in MP2).", "thermal_terms": "Ideal gases at 1 bar, of rigid rotors with unscaled harmonic vibrations, each in one conformer. The entropy of modes under about 100 cm⁻¹ is damped by Grimme's formula. All the methods share these terms.", "rates": "Transition-state theory from the free reactants over each saddle, with Eckart's tunnelling. That is in series with their meeting, as hard spheres 5 Å across, and with the products' parting, by detailed balance with such a meeting (or for a single product, with its falling apart at kT/h). They're forward rates, in the limit of high pressure, with any complex in a steady state. An error of 10 kJ/mol changes one eightfold at 300 °C. The shared entropies' error can be tenfold too, and isn't in the spread."}, "known_errors": ["Against measurements on small molecules, ωB97M-V missed three of our five marks. Its reaction enthalpies are off by 7 kJ/mol on average (8%) in 27 cases with no transition metal, which passed, and by 20 (24%) in 14 with one, which missed. Its 16 rates of abstraction are off threefold on average, which passed. Its 12 other rates are off twentyfold, and their changes between like cases by 106%, which missed. The worst are its only two of transition metals: Ti(NMe2)4 with NH3 is ten million times too slow, for no known reason, and Fe(CO)4 with H2, which changes spin, 20,000 times too fast. Its 20 activation energies are off by 7 kJ/mol (42%), which missed. In that order CCSD(T), which lacks that Ti case, is off by 6%, 16%, elevenfold, eightfold and 21%. Four more cases have no calculated rate. Nearly all the rates are of silanes and germanes, and none is of Mo, W, Ru, Rh or Ir, nor of an exchange between centres, a silylation, an addition to an oxo or a transfer of O.", "In 47 random cases with a rate, most of them small, a separate search from other random starts gave one over ten times higher in 1 (2%), by 300,000 times, and over ten times lower in 2.", "DFT refines only the potential's lowest saddle for a stage, unless that fails. "], "molecules": {"MoO2Cl2": {"spin": "singlet", "reacting_bonds": ["Mo–Cl 2.24 Å, order 1.00"], "charges_e": ["Mo +0.89"], "dipole_D": 1.02, "symmetry_number": 2}, "BBr3": {"spin": "singlet", "reacting_bonds": ["B–Br 1.89 Å, order 1.38"], "charges_e": ["B +0.09"], "dipole_D": 0.0, "symmetry_number": 6}, "MoO2BrCl": {"spin": "singlet", "reacting_bonds": ["Mo–Br 2.39 Å, order 1.02"], "charges_e": ["Mo +0.86"], "dipole_D": 1.15, "symmetry_number": 1}, "BBr2Cl": {"spin": "singlet", "reacting_bonds": ["B–Cl 1.73 Å, order 1.36"], "charges_e": ["B +0.11"], "dipole_D": 0.04, "symmetry_number": 2}}, "reaction_enthalpy_at_298_K_kJ_mol": {"ωB97M-V": -15.8, "PW6B95-D3(BJ)": -16.7, "PBE0-D3(BJ)": -15.9, "r²SCAN-D4": -15.2, "CCSD(T)": -15.7, "range": "1.5 kJ/mol, 9% of their mean size", "signs": "agree"}, "of_which_zero_point_kJ_mol": 0.4, "reaction_entropy_at_298_K_J_mol_K": 14.4, "ωB97M-V_reaction_free_energy_at_1_bar_kJ_mol": {"100 °C": -21.1, "200 °C": -22.5, "300 °C": -23.9, "400 °C": -25.3}, "paths": [{"whole_spin": "singlet", "tries": 192, "path": "The lowest found. A lower one may exist.", "stages": [{"saddle_between": "the reactants' complex and an intermediate with both the old and the new bonds, by descents in DFT", "imaginary_mode_cm-1": "130i", "enthalpy_over_the_free_reactants_at_298_K_kJ_mol": {"ωB97M-V": 29.9, "PW6B95-D3(BJ)": 30.2, "PBE0-D3(BJ)": 27.9, "r²SCAN-D4": 35.9, "CCSD(T)": 25.4, "range": "10.5 kJ/mol, 35% of their mean size", "signs": "agree"}, "of_which_zero_point_kJ_mol": 0.8, "entropy_at_298_K_J_mol_K": -173.0, "parting": ["Mo–Cl 2.35 Å, order 0.79", "B–Br 1.98 Å, order 1.03"], "forming": ["Mo–Br 2.90 Å, order 0.38", "B–Cl 2.32 Å, order 0.41"], "charge_on_the_first_reactants_atoms_e": 0.05, "structure_Å": "Mo 0.00 0.00 0.00; Cl -1.92 1.00 0.65; Cl 0.48 -1.37 -1.85; O 0.88 1.30 -0.54; O 0.83 -0.55 1.32; Br 1.06 -4.04 0.01; B -0.43 -3.29 -0.92; Br -1.14 -4.19 -2.46; Br -1.75 -2.31 0.19"}, {"saddle_between": "an intermediate with both the old and the new bonds and the products' complex, by descents in DFT", "imaginary_mode_cm-1": "131i", "enthalpy_over_the_free_reactants_at_298_K_kJ_mol": {"ωB97M-V": 19.0, "PW6B95-D3(BJ)": 18.9, "PBE0-D3(BJ)": 15.7, "r²SCAN-D4": 24.9, "CCSD(T)": 14.0, "range": "10.9 kJ/mol, 59% of their mean size", "signs": "agree"}, "of_which_zero_point_kJ_mol": 0.9, "entropy_at_298_K_J_mol_K": -173.4, "parting": ["Mo–Cl 2.75 Å, order 0.38", "B–Br 2.34 Å, order 0.52"], "forming": ["Mo–Br 2.50 Å, order 0.80", "B–Cl 1.84 Å, order 0.99"], "charge_on_the_first_reactants_atoms_e": 0.09, "structure_Å": "Mo 0.00 0.00 0.00; Cl -0.71 -0.32 -2.12; Cl -2.72 -0.02 0.41; O 1.55 0.52 -0.23; O 0.15 -1.45 0.78; Br -3.80 2.25 2.33; B -2.59 0.78 2.06; Br -0.52 1.78 1.68; Br -2.28 -0.44 3.52"}], "lowest_complexes_found": [{"what": "an intermediate with both the old and the new bonds", "enthalpy_over_the_free_reactants_at_298_K_kJ_mol": {"ωB97M-V": 22.6, "PW6B95-D3(BJ)": 23.6, "PBE0-D3(BJ)": 18.3, "r²SCAN-D4": 30.5, "range": "12.2 kJ/mol, 51% of their mean size", "signs": "agree"}, "entropy_at_298_K_J_mol_K": -164.9, "parting": ["Mo–Cl 2.58 Å, order 0.53", "B–Br 2.13 Å, order 0.75"], "forming": ["Mo–Br 2.57 Å, order 0.69", "B–Cl 1.90 Å, order 0.86"], "charge_on_the_first_reactants_atoms_e": 0.1}]}], "rates": {"°C": [100, 200, 300, 400], "log10_rate_constant_cm3_per_molecule_and_s": {"ωB97M-V": [-19.8, -18.8, -18.2, -17.7], "PW6B95-D3(BJ)": [-19.8, -18.8, -18.2, -17.7], "PBE0-D3(BJ)": [-19.5, -18.6, -18.0, -17.6], "r²SCAN-D4": [-20.6, -19.5, -18.7, -18.2], "CCSD(T)": [-19.1, -18.3, -17.8, -17.4], "range": [1.5, 1.2, 0.9, 0.8]}, "ωB97M-V_log10_chance_per_collision": [-10.1, -9.2, -8.6, -8.2], "ωB97M-V_limited_at_300_°C_by": "a saddle", "ωB97M-V_tunnelling_factor_at_the_highest_saddle": [1.0, 1.0, 1.0, 1.0]}, "run_times": ["search over shapes, conformers and spins, with the learned potential OrbMol-v2, 4 runs (4 to 5 atoms): 12 to 24 s each on 4 vCPUs (AMD EPYC).", "ωB97X-D3(BJ) relaxations and vibrations, and single points in four functionals, in PySCF, 4 runs (4 to 5 atoms): 113 to 234 s each on 8 vCPUs (AMD EPYC, Intel Xeon).", "search for a reaction's path, with the learned potential OrbMol-v2, 2 runs (9 atoms): 95 to 242 s each on 16 vCPUs (AMD EPYC, Intel Xeon).", "ωB97X-D3(BJ) saddle search and vibrations, and single points in four functionals, in PySCF, 2 runs (9 atoms): 4,644 to 6,195 s each on 16 vCPUs (AMD EPYC, Intel Xeon).", "ωB97X-D3(BJ) relaxation of a complex, its vibrations, and single points in four functionals, in PySCF (9 atoms): 1,803 s on 16 vCPUs (AMD EPYC).", "CCSD(T) in a triple-zeta basis, and MP2 in that and a quadruple-zeta one, in PySCF, 2 runs (9 atoms): 5,490 to 5,654 s each on 32 vCPUs (AMD EPYC).", "CCSD(T) in a triple-zeta basis, and MP2 in that and a quadruple-zeta one, in PySCF, 4 runs (4 to 5 atoms): 172 to 351 s each on 8 vCPUs (AMD EPYC)."]}